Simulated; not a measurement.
{"material": "P6₃/mmc InGaO₃(0001) on F-43m BAs(111)B", "family": "junctions of semiconductors and insulators", "design": {"substrate": "BAs", "film": "InGaO3", "fit": 1}, "method": "One abrupt interface between two stoichiometric slabs in vacuum, at 0 K, with the film strained to the substrate. Indices are on the axes of each space group's standard setting. Each crystal was relaxed beforehand in r²SCAN+rVV10 in VASP. The learned potential PET-MAD ranked its faces and endings, and with D3 chose the arrangement, and but for magnetic metals and some other magnets set the film's thinning and inner displacements and each slab's far face, which DFT holds as they are. r²SCAN+rVV10 in our DFT code (PAW, 480 eV, dipole correction) relaxed up to 6 Å on each side of the interface, and the same atoms of each slab alone, for up to three pairs of endings. The values are those of the pair with the highest work of separation less the cost of its two cuts, which is the potential's less what the bare slabs gain in DFT. Band edges are those of the unstrained bulk crystals in HSE06, plus any spin–orbit shift from r²SCAN in VASP, lined up by the atoms' potentials in each slab's middle, and followed to the interface along any field there.", "check_against_measurements": {"summary": "The valence offsets were compared with published measurements on 103 pairs, whatever face was measured, and the conduction offsets on 40, many of them derived from measured gaps. They were 0.91 and 0.93 eV off (root mean square). Half of the valence offsets were within 0.38 eV, but 19 missed by over 1 eV, and the worst by 3.9 eV. Sorted afterwards, those with a face that is said to be made neutral by a partly filled plane, or with a warning of a field, did no better than predicting no change, and those with a gap of over 6 eV were about 1.2 eV off. The work and the dipole are unchecked. About a fifth of the library was added after this comparison: most of its magnets, ordered alloys and semimetals, every crystal of over 24 atoms, and those with Pr, Nd or a noble gas.", "properties": {"valence offset": {"bar": "missed, with a mean error in a change of 0.92 eV, against a bar of 0.35 and 1.76 for predicting no change", "least_change_taken_as_resolved": "0.95 eV"}, "conduction offset": {"bar": "missed, with a mean error in a change of 0.70 eV, against a bar of 0.35 and 1.42 for predicting no change", "least_change_taken_as_resolved": "0.95 eV"}}}, "known_limit": "Our DFT code often warns that a k-mesh, which is shifted off Γ, lacks the crystal's symmetry. For 107 bulk crystals with that warning, the HSE06 gaps were within 0.1 eV of VASP's. Its effect on the slabs is untested.", "warnings": ["Nothing tests how far the two crystals would react in time, or whether this interface could be grown. Other faces, endings or oxygen contents can give very different values."], "caution": "Some of these results are doubtful; see the notes after them.", "substrate": {"formula": "BAs", "space_group": "F-43m", "lattice_lengths_A": [4.78, 4.78, 4.78], "face": "(111)B", "cells_in_the_ending": 4, "outer_planes_before_relaxing": "B, As₄ at 2.1 Å, B₄ at 2.8 Å", "on_the_relaxed_bare_face": "each element's outermost atom lies at a depth of 0.0 Å for B and 0.5 Å for As", "hse06_gap_eV": 1.75, "r2scan_rvv10_gap_without_spin_orbit_coupling_eV": 1.34, "spin_orbit_coupling_included": true, "bare_ionisation_energy_eV": 5.32, "bare_electron_affinity_eV": 3.56}, "film": {"formula": "InGaO3", "space_group": "P6_3/mmc", "lattice_lengths_A": [3.322, 3.322, 12.027], "face": "(0001)", "cells_in_the_ending": 2, "outer_planes_before_relaxing": "GaO, O₂ at 2.0 Å", "on_the_relaxed_bare_face": "each element's outermost atom lies at a depth of 0.0 Å for O, 0.7 Å for Ga and 3.5 Å for In", "note": "The lattice lengths are the unstrained crystal's, and the bare levels the strained film's.", "hse06_gap_eV": 3.3, "r2scan_rvv10_gap_without_spin_orbit_coupling_eV": 2.19, "spin_orbit_coupling_included": true, "bare_ionisation_energy_eV": 7.79, "bare_electron_affinity_eV": 4.49}, "fit": "4 cells of InGaO₃(0001) on 4 of BAs(111)B, with [2-1-10] along [10-1], in 39.6 Å² and 124 atoms; the film is strained by +1.8% and +1.8% in the plane and −1.5% along its normal", "values": {"valence_offset_eV": -3.77, "conduction_offset_eV": -2.22, "work_of_separation_J_per_m2": 2.54, "shortest_distance_across_A": 1.34, "interface_dipole_eV": -1.3, "alignment": "a broken gap (type III), with the lower conduction edge in InGaO₃ and the higher valence edge in BAs"}, "standard_errors": {"valence_offset_eV": 0.2, "conduction_offset_eV": 0.2, "interface_dipole_eV": 0.2}, "definitions": {"valence_offset_eV": "The film's valence edge less the substrate's.", "conduction_offset_eV": "The film's conduction edge less the substrate's.", "work_of_separation_J_per_m2": "The energy to part the interface into two relaxed slabs, with the film still strained.", "shortest_distance_across_A": "The shortest distance between an atom of the substrate and one of the film.", "interface_dipole_eV": "How far joining raises the film's levels against the substrate's, from where a common vacuum level puts them.", "standard_errors": "Rough allowances for tied endings, a field in a slab, charge in r²SCAN's bands or a semimetal's gap on the k-mesh. They aren't statistical, and leave out the method's own error."}, "search": ["the learned potential PET-MAD, with D3's dispersion, relaxed 32 placings of 2 pairs of endings, and has a work of separation of 2.66 J/m² for this one", "BAs(111)B is made neutral by a partly filled outer plane, and ends, before relaxing and in 4 cells of its face, in B, As₄ at 2.1 Å, B₄ at 2.8 Å", "InGaO₃(0001) is made neutral by a partly filled outer plane, and ends, before relaxing and in 2 cells of its face, in GaO, O₂ at 2.0 Å"], "other_endings": [], "bonding": "shortest distance across 1.34 Å (O–B, the film's atom first); contacts within 1.17 times their covalent radii and 0.7 Å of both atoms' shortest: O–B 5.1 per nm² at 1.34–1.35 Å, Ga–As 5.1 per nm² at 2.39 Å", "structure": {"cell_A": [[6.761, 0.0, 0.0], [-3.38, 5.855, 0.0], [0.0, 0.0, 53.76]], "symbols": "B B B As As As As B B B B As As As As B B B B As As As As B B B B As As As As B B B B As As As As B B B B As As As As B B B B As As As As B B B B As As As As B Ga O O O In In O O Ga O Ga O O O In In O O Ga O Ga O O O In In O O O Ga Ga O O O In In O O Ga O Ga O O O In In O O Ga O Ga O O O In In O O O Ga", "substrate_atoms": 64, "positions_from_the_learned_potential_A": [[0.07, 3.87, 6.9], [1.69, 1.06, 6.9], [3.32, 3.87, 6.9], [3.5, 1.89, 7.04], [1.69, 5.02, 7.04], [-0.11, 1.89, 7.04], [-1.69, 4.88, 7.1], [1.69, 4.89, 9.19], [3.39, 1.95, 9.19], [-1.69, 4.88, 9.25], [-0.0, 1.95, 9.19], [-1.69, 2.93, 9.9], [-0.0, 0.0, 9.9], [1.69, 2.93, 9.88], [3.39, 0.0, 9.9], [0.0, 0.0, 11.95], [-1.69, 2.93, 11.95], [3.38, -0.0, 11.95], [1.69, 2.93, 11.95], [0.0, 3.9, 12.64], [1.69, 0.98, 12.64], [3.38, 3.9, 12.64], [5.07, 0.98, 12.64], [1.69, 0.98, 14.71], [0.0, 3.9, 14.71], [5.07, 0.98, 14.71], [3.38, 3.9, 14.71], [1.69, 4.88, 15.4], [3.38, 1.95, 15.4], [-1.69, 4.88, 15.4], [0.0, 1.95, 15.4], [3.38, 1.95, 17.47], [1.69, 4.88, 17.47], [0.0, 1.95, 17.47], [-1.69, 4.88, 17.47], [0.0, 0.0, 18.16], [-1.69, 2.93, 18.16], [3.38, -0.0, 18.16], [1.69, 2.93, 18.16], [-1.69, 2.93, 20.23], [-0.0, 0.0, 20.23], [1.69, 2.93, 20.23], [3.38, -0.0, 20.23], [1.69, 0.98, 20.92], [0.0, 3.9, 20.92], [5.07, 0.98, 20.92], [3.38, 3.9, 20.92], [-0.01, 3.9, 22.99], [1.69, 0.97, 22.99], [3.38, 3.9, 22.98], [5.07, 0.98, 22.99], [3.38, 1.95, 23.66], [1.68, 4.87, 23.67], [0.0, 1.95, 23.69], [-1.7, 4.87, 23.68], [1.69, 4.86, 25.75], [3.41, 1.97, 25.71], [-1.7, 4.83, 25.76], [-0.03, 1.99, 25.78], [5.05, 2.91, 26.55], [6.73, 0.02, 26.37], [1.72, 2.92, 26.45], [3.39, 0.01, 26.36], [1.99, 2.95, 28.53], [1.71, 1.25, 46.19], [0.01, 1.31, 46.86], [0.02, 3.79, 44.29], [1.71, 0.94, 44.4], [1.71, 4.74, 43.36], [0.02, 1.91, 43.22], [5.09, 2.82, 42.24], [3.4, 5.8, 42.31], [5.09, 2.85, 40.34], [1.71, 4.8, 40.34], [3.4, 5.77, 40.34], [0.02, 1.87, 40.34], [5.09, 2.85, 38.4], [3.4, 5.77, 38.4], [1.71, 4.8, 37.38], [0.02, 1.87, 37.38], [0.02, 3.82, 36.35], [1.71, 0.9, 36.35], [0.02, 3.82, 34.41], [1.71, 4.8, 34.41], [1.71, 0.9, 34.41], [0.02, 1.87, 34.41], [0.1, 3.84, 32.42], [1.73, 0.93, 32.37], [1.73, 4.86, 31.52], [-0.08, 1.86, 31.69], [5.13, 2.72, 30.59], [6.65, 0.11, 30.49], [1.99, 4.15, 29.15], [3.34, 5.45, 28.71], [5.09, 1.25, 46.19], [3.4, 1.31, 46.86], [3.4, 3.79, 44.29], [5.09, 0.94, 44.4], [-1.67, 4.74, 43.36], [3.4, 1.91, 43.22], [1.71, 2.82, 42.24], [0.02, 5.8, 42.31], [1.71, 2.85, 40.34], [-1.67, 4.8, 40.34], [0.02, 5.77, 40.34], [3.4, 1.87, 40.34], [1.71, 2.85, 38.4], [0.02, 5.77, 38.4], [-1.67, 4.8, 37.38], [3.4, 1.87, 37.38], [3.4, 3.82, 36.35], [5.09, 0.9, 36.35], [3.4, 3.82, 34.41], [-1.67, 4.8, 34.41], [5.09, 0.9, 34.41], [3.4, 1.87, 34.41], [3.34, 3.82, 32.39], [5.05, 0.84, 32.57], [-1.66, 4.74, 31.22], [3.47, 1.85, 31.49], [2.18, 1.82, 29.24], [0.19, 5.81, 30.44], [-1.74, 4.81, 29.0], [2.98, 0.14, 28.7]], "relaxed_positions_A": [[0.07, 3.87, 6.9], [1.69, 1.06, 6.9], [3.32, 3.87, 6.9], [3.5, 1.89, 7.04], [1.69, 5.02, 7.04], [-0.11, 1.89, 7.04], [-1.69, 4.88, 7.1], [1.69, 4.89, 9.19], [3.39, 1.95, 9.19], [-1.69, 4.88, 9.25], [-0.0, 1.95, 9.19], [-1.69, 2.93, 9.9], [-0.0, 0.0, 9.9], [1.69, 2.93, 9.88], [3.39, 0.0, 9.9], [0.0, 0.0, 11.95], [-1.69, 2.93, 11.95], [3.38, 0.0, 11.95], [1.69, 2.93, 11.95], [0.0, 3.9, 12.64], [1.69, 0.98, 12.64], [3.38, 3.9, 12.64], [5.07, 0.98, 12.64], [1.69, 0.98, 14.71], [0.0, 3.9, 14.71], [5.07, 0.98, 14.71], [3.38, 3.9, 14.71], [1.69, 4.88, 15.4], [3.38, 1.95, 15.4], [-1.69, 4.88, 15.4], [0.0, 1.95, 15.4], [3.38, 1.95, 17.47], [1.69, 4.88, 17.47], [0.0, 1.95, 17.47], [-1.69, 4.88, 17.47], [0.0, 0.0, 18.16], [-1.69, 2.93, 18.16], [3.38, 0.0, 18.16], [1.69, 2.93, 18.16], [-1.69, 2.93, 20.23], [0.0, 0.0, 20.23], [1.69, 2.93, 20.23], [3.38, 0.0, 20.23], [1.69, 0.98, 20.92], [0.0, 3.9, 20.92], [5.07, 0.98, 20.92], [3.38, 3.9, 20.92], [-0.01, 3.9, 22.99], [1.69, 0.97, 22.99], [3.38, 3.9, 22.99], [5.07, 0.98, 23.0], [3.38, 1.95, 23.67], [1.69, 4.87, 23.67], [0.01, 1.96, 23.69], [-1.69, 4.88, 23.68], [1.69, 4.86, 25.75], [3.43, 1.98, 25.72], [-1.7, 4.83, 25.76], [-0.03, 1.99, 25.77], [5.06, 2.91, 26.59], [6.75, 0.02, 26.37], [1.72, 2.91, 26.45], [3.38, 0.02, 26.36], [1.99, 2.94, 28.56], [1.71, 1.25, 46.2], [0.02, 1.31, 46.87], [0.02, 3.78, 44.3], [1.71, 0.94, 44.41], [1.71, 4.74, 43.37], [0.02, 1.91, 43.24], [5.09, 2.82, 42.26], [3.4, 5.8, 42.33], [5.09, 2.84, 40.35], [1.71, 4.79, 40.35], [3.4, 5.77, 40.35], [0.02, 1.87, 40.35], [5.09, 2.84, 38.41], [3.4, 5.77, 38.41], [1.71, 4.8, 37.39], [0.02, 1.87, 37.39], [0.02, 3.82, 36.37], [1.71, 0.89, 36.37], [0.02, 3.82, 34.43], [1.71, 4.8, 34.43], [1.71, 0.89, 34.43], [0.02, 1.87, 34.43], [0.1, 3.84, 32.45], [1.73, 0.93, 32.41], [1.73, 4.85, 31.52], [-0.07, 1.86, 31.68], [5.13, 2.72, 30.6], [6.66, 0.11, 30.51], [2.0, 4.14, 29.18], [3.33, 5.47, 28.73], [5.09, 1.25, 46.2], [3.4, 1.31, 46.87], [3.4, 3.78, 44.3], [5.09, 0.94, 44.41], [-1.67, 4.74, 43.37], [3.4, 1.91, 43.24], [1.71, 2.82, 42.26], [0.02, 5.8, 42.33], [1.71, 2.84, 40.35], [-1.67, 4.79, 40.35], [0.02, 5.77, 40.35], [3.4, 1.87, 40.35], [1.71, 2.84, 38.41], [0.02, 5.77, 38.41], [-1.67, 4.8, 37.39], [3.4, 1.87, 37.39], [3.4, 3.82, 36.37], [5.09, 0.89, 36.37], [3.4, 3.82, 34.43], [-1.67, 4.8, 34.43], [5.09, 0.89, 34.43], [3.4, 1.87, 34.43], [3.35, 3.82, 32.42], [5.05, 0.84, 32.59], [-1.66, 4.74, 31.21], [3.46, 1.84, 31.49], [2.18, 1.82, 29.27], [0.18, 5.81, 30.47], [-1.75, 4.82, 29.02], [3.0, 0.14, 28.71]], "largest_force_eV_per_A": 0.06}, "notes_on_the_results": {"warnings": ["The slab of BAs carries a field, by which its levels are put 0.53 eV higher at the interface than in its middle. The values are less sure for that.", "Alone, the slab of BAs has states deep in its gap, as a face that isn't fully reconstructed does. Its bare levels, the dipole and the work may therefore be far from a real surface's, and so may the line-up where the crystals hardly bond.", "The slab of InGaO₃ carries a field, by which its levels are put 0.49 eV lower at the interface than in its middle. The values are less sure for that.", "InGaO₃'s bare levels, and so the dipole, are those of its partly filled plane, and may be far from a real surface's. So may the line-up, where the crystals hardly bond.", "In r²SCAN's narrower gaps the two crystals' bands overlap, so charge that passes between them may make the offsets too small.", "The joined cell has rearranged, moving an atom of O in InGaO₃ by 1.6 Å, and another search could end elsewhere.", "The crystals have begun to react or mix, and the values include that. These atoms have lost at least half of their shortest bonds to their own crystal, and are bonded to the other: 1 O of InGaO₃ (from Ga to B) and 1 O of InGaO₃ (from In to B).", "Alone, the slab of BAs has rearranged, moving an atom of B by 2.4 Å. Its bare levels are that slab's, and the work is measured against it."]}, "run_times": ["structure search with the learned potential PET-MAD and D3 (124 atoms): 471 s on 16 vCPUs (AMD EPYC).", "r²SCAN+rVV10 potentials and edges of a bulk crystal in our DFT code, 2 runs (2 to 10 atoms): 4 to 6 s each on 16 vCPUs (AMD EPYC).", "HSE06 band edges of a bulk crystal in our DFT code, 2 runs (2 to 10 atoms): 8 s each on 16 vCPUs (AMD EPYC, Intel Xeon).", "r²SCAN+rVV10 relaxation of a slab in our DFT code, 3 runs (60 to 124 atoms): 41 to 471 s each on 16 vCPUs (AMD EPYC, Intel Xeon).", "r²SCAN+rVV10 single point of a slab in our DFT code, 3 runs (60 to 124 atoms): 24 to 155 s each on 16 vCPUs (AMD EPYC)."]}